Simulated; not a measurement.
{"reaction": "SiH2Cl2 + SiH3 → SiH2Cl + SiH3Cl", "what": "Abstraction in the gas: SiH3 takes Cl from Si.", "about": "One reaction of two uncharged molecules in the gas. The first is a precursor for atomic layer or chemical vapour deposition, a fragment of one or the product of its earlier exchanges, and the other a co-reactant, etchant, by-product or radical that it may meet. Such reactions run where doses overlap, and are only analogues of those on a surface. The reaction was listed by rule, so the same pair may react faster in another way, and its molecules may never have been made. Each is taken as a monomer, though some, such as BH3 and many of Al's, dimerise. Formulas show which atoms are joined, and no multiple bonds.", "method": {"program": "PySCF 2.15.1, in Gaussian basis sets with density fitting. Elements beyond Kr have scalar-relativistic core potentials, and lighter ones no relativity.", "search": "The learned potential OrbMol-v2 searched each molecule's shapes, conformers and spins. It sought the path from random guesses with the bonds half made, and by drawing the free molecules together, and followed each saddle down on both sides. Isomers of one complex are taken to interconvert freely.", "structures": "The lowest few forms of each molecule and the lowest path's saddles were relaxed in ωB97X-D3(BJ), in def2-TZVP with def2-SVP on C and H. So were that path's intermediates, and the reactants' complex and the deepest one where the potential binds them by over 34 kJ/mol, in one whole spin. That functional also gave the harmonic vibrations (by finite differences), the dipoles, the Mayer bond orders and the Hirshfeld charges, whose free atoms are spherical, spin-restricted Hartree–Fock ones.", "energies": "Single points on those structures in def2-TZVPD, with no counterpoise correction. ωB97M-V is the main method, and each molecule has the spin that is lowest in it. Open shells are unrestricted, and so is a singlet saddle, pair's complex or molecule with a partly filled d shell, where ωB97X-D3(BJ) finds that lower. Those states were tested for stability only in that functional, from which the others start. The d⁰ molecules of Cr, Ru and Os were tested too, unless a doubt says otherwise, but are taken as open shells only where all four functionals prefer that by 8 kJ/mol or more, since exact exchange favours it. Other singlet molecules are restricted and untested. r²SCAN has no exact exchange, and usually puts barriers too low. Spin–orbit coupling is left out, but for the levels of free O, OH and halogen atoms, which are from separate first-order PBE0 runs in our DFT code.", "CCSD(T)": "On restricted Hartree–Fock orbitals with a frozen core, in def2-TZVPP, plus MP2's change on going to def2-QZVPP. It isn't extrapolated to a complete basis. Transition metals' outer s and p shells, and the d shells of Ga to Br and In to I, are correlated in these valence bases with no counterpoise correction, which overbinds their saddles and complexes (by up to 26 kJ/mol, or 39%, in a few tests in MP2).", "thermal_terms": "Ideal gases at 1 bar, of rigid rotors with unscaled harmonic vibrations, each in one conformer. The entropy of modes under about 100 cm⁻¹ is damped by Grimme's formula. All the methods share these terms.", "rates": "Transition-state theory from the free reactants over each saddle, with Eckart's tunnelling. That is in series with their meeting, as hard spheres 5 Å across, and with the products' parting, by detailed balance with such a meeting (or for a single product, with its falling apart at kT/h). They're forward rates, in the limit of high pressure, with any complex in a steady state. An error of 10 kJ/mol changes one eightfold at 300 °C. The shared entropies' error can be tenfold too, and isn't in the spread."}, "known_errors": ["Against measurements on small molecules, ωB97M-V missed three of our five marks. Its reaction enthalpies are off by 7 kJ/mol on average (8%) in 27 cases with no transition metal, which passed, and by 20 (24%) in 14 with one, which missed. Its 16 rates of abstraction are off threefold on average, which passed. Its 12 other rates are off twentyfold, and their changes between like cases by 106%, which missed. The worst are its only two of transition metals: Ti(NMe2)4 with NH3 is ten million times too slow, for no known reason, and Fe(CO)4 with H2, which changes spin, 20,000 times too fast. Its 20 activation energies are off by 7 kJ/mol (42%), which missed. In that order CCSD(T), which lacks that Ti case, is off by 6%, 16%, elevenfold, eightfold and 21%. Four more cases have no calculated rate. Nearly all the rates are of silanes and germanes, and none is of Mo, W, Ru, Rh or Ir, nor of an exchange between centres, a silylation, an addition to an oxo or a transfer of O.", "In 47 random cases with a rate, most of them small, a separate search from other random starts gave one over ten times higher in 1 (2%), by 300,000 times, and over ten times lower in 2.", "DFT refines only the potential's lowest saddle for a stage, unless that fails. "], "molecules": {"SiH2Cl2": {"spin": "singlet", "reacting_bonds": ["Si–Cl 2.04 Å, order 1.18"], "charges_e": ["Si +0.35"], "dipole_D": 1.23, "symmetry_number": 2}, "SiH3": {"spin": "doublet", "dipole_D": 0.01, "symmetry_number": 3}, "SiH2Cl": {"spin": "doublet", "dipole_D": 1.19, "symmetry_number": 1}, "SiH3Cl": {"spin": "singlet", "reacting_bonds": ["Si–Cl 2.05 Å, order 1.13"], "charges_e": ["Si +0.34"], "dipole_D": 1.34, "symmetry_number": 3}}, "reaction_enthalpy_at_298_K_kJ_mol": {"ωB97M-V": 6.9, "PW6B95-D3(BJ)": 4.4, "PBE0-D3(BJ)": 6.2, "r²SCAN-D4": 7.4, "CCSD(T)": 8.8, "range": "4.4 kJ/mol, of values near zero", "signs": "agree"}, "of_which_zero_point_kJ_mol": 2.8, "reaction_entropy_at_298_K_J_mol_K": 9.1, "ωB97M-V_reaction_free_energy_at_1_bar_kJ_mol": {"100 °C": 3.5, "200 °C": 2.6, "300 °C": 1.8, "400 °C": 1.0}, "paths": [{"whole_spin": "doublet", "tries": 216, "path": "The lowest found. A lower one may exist.", "stages": [{"saddle_between": "the reactants' complex and the products' complex, by descents in DFT", "imaginary_mode_cm-1": "110i", "enthalpy_over_the_free_reactants_at_298_K_kJ_mol": {"ωB97M-V": 72.5, "PW6B95-D3(BJ)": 56.5, "PBE0-D3(BJ)": 55.1, "r²SCAN-D4": 60.3, "CCSD(T)": 82.8, "range": "27.7 kJ/mol, 42% of their mean size", "signs": "agree"}, "of_which_zero_point_kJ_mol": 8.2, "entropy_at_298_K_J_mol_K": -140.0, "parting": ["Si–Cl 2.30 Å, order 0.69"], "forming": ["Si–Cl 2.58 Å, order 0.42"], "other_bonds_between_the_two": ["Si–Si 2.55 Å, order 0.55"], "charge_on_the_first_reactants_atoms_e": -0.09, "spin_on_them": 0.65, "structure_Å": "Cl 0.00 0.00 0.00; Si -0.74 1.01 -1.93; H -0.67 -0.19 -2.77; H 0.43 1.91 -1.94; Cl -2.14 2.25 -2.91; Si -2.46 0.76 -0.07; H -3.61 0.54 -0.99; H -2.57 -0.21 1.03; H -2.38 2.15 0.44"}]}], "rates": {"°C": [100, 200, 300, 400], "log10_rate_constant_cm3_per_molecule_and_s": {"ωB97M-V": [-23.9, -21.6, -20.1, -19.0], "PW6B95-D3(BJ)": [-21.7, -19.9, -18.6, -17.8], "PBE0-D3(BJ)": [-21.5, -19.7, -18.5, -17.7], "r²SCAN-D4": [-22.2, -20.3, -19.0, -18.1], "CCSD(T)": [-25.4, -22.8, -21.0, -19.8], "range": [3.9, 3.1, 2.5, 2.1]}, "ωB97M-V_log10_chance_per_collision": [-14.6, -12.3, -10.9, -9.8], "ωB97M-V_limited_at_300_°C_by": "a saddle", "ωB97M-V_tunnelling_factor_at_the_highest_saddle": [1.0, 1.0, 1.0, 1.0]}, "run_times": ["search over shapes, conformers and spins, with the learned potential OrbMol-v2, 4 runs (4 to 5 atoms): 12 to 13 s each on 4 vCPUs (AMD EPYC, Intel Xeon).", "ωB97X-D3(BJ) relaxations and vibrations, and single points in four functionals, in PySCF, 4 runs (4 to 5 atoms): 22 to 66 s each on 4 vCPUs (AMD EPYC).", "search for a reaction's path, with the learned potential OrbMol-v2, 2 runs (9 atoms): 190 to 289 s each on 16 vCPUs (AMD EPYC).", "ωB97X-D3(BJ) saddle search and vibrations, and single points in four functionals, in PySCF (9 atoms): 731 s on 8 vCPUs (AMD EPYC).", "CCSD(T) in a triple-zeta basis, and MP2 in that and a quadruple-zeta one, in PySCF (9 atoms): 1,246 s on 8 vCPUs (AMD EPYC).", "CCSD(T) in a triple-zeta basis, and MP2 in that and a quadruple-zeta one, in PySCF, 4 runs (4 to 5 atoms): 16 to 63 s each on 4 vCPUs (AMD EPYC)."]}